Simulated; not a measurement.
{"series": "In clusters on monolayer 1T-SnS₂", "what_changes": "the number of atoms", "about": "These values are gathered from the members' own records, and the series may have further members that aren't given here. A pair of members is compared in the methods that have both. The methods disagree on it if two put it in opposite orders, each by more than any stated margin, and it's otherwise too close to tell if one is within that margin. Signs are counted likewise. A percentage is null where the mean size is within the margin. Agreement between methods doesn't show that they're right.", "quantities": [{"quantity": "binding of the last atom, against a lone adatom, in eV", "methods_and_checks": ["Slab DFT in our DFT code, on the lowest flat and heaped clusters that a search with learned potentials and DFT found. Each semilocal method relaxed those, and any hybrid's or VASP's values are single points. A positive binding is a gain. One that breaks or much stretches a bond of the slab counts as reacted, and is used only where no other was found, or where most clusters react. A cluster is heaped if an atom sits on top of others, or stands over 1.2 Å above one and clearly further from the slab, so an upright one counts. Any other is called flat, and can be tilted, puckered or even three-dimensional. Either may be a saddle. This method missed our own marks against measurements. In r²SCAN+rVV10, dimers' binding on metals had a median error of 47% (0.09 eV; always guessing the measured median gives 34%), too strong in 6 of 14, with the right sign in 10 of 11 changes over 0.1 eV. Lone atoms' binding, nearly all on metals, had a median error of 26% (0.53 eV; always guessing the measured median gives 15%), too strong in 21 of 26, with the right sign in 48 of 62 changes over 0.1 eV. Whether the flat cluster of six is the lower gave the observed wetting in 50 of 59 pairs, and wrongly said 'wets' in 9 and 'does not wet' in 0, while guessing that metals alone are wetted gets 50. No nitride, silica or passivated face was among these. The search can miss a form's lowest cluster, and the slab, its mesh or a sheet's cell can be too small. A search of twice the effort from another seed, on 25 random pairs whose surface mostly stays intact, ended over 0.1 eV lower for 8 of 129 structures and as much higher for 1 (by at most 1.2 eV, or 11% of that one's binding against free atoms). It found 6 forms that the first hadn't, and missed 3. With a denser mesh (and a metal one layer thicker) or a wider sheet, the binding per atom of 12 clusters of four against free atoms moved by at most 0.09 eV (2%). Heaped less flat moved by at most 0.11 eV (10% of its mean size), but for one case whose new search missed the lowest heap, by 2.0 eV."], "members": [{"member": "2 atoms", "note": "Its own record lists doubts.", "r²SCAN+rVV10": -0.2, "PBEsol": -0.19, "HSE06+D3(BJ)": -0.24}, {"member": "3 atoms", "note": "Its own record lists doubts.", "r²SCAN+rVV10": -0.15, "PBEsol": -0.25}, {"member": "4 atoms", "note": "Its own record lists doubts.", "r²SCAN+rVV10": -0.2, "PBEsol": -0.25}, {"member": "5 atoms", "note": "Its own record lists doubts.", "r²SCAN+rVV10": -0.32, "PBEsol": -0.28}, {"member": "6 atoms", "note": "A reacted structure lies 0.6 eV lower in r²SCAN+rVV10. Its own record lists doubts.", "r²SCAN+rVV10": 0.27, "PBEsol": 0.06, "rev-vdW-DF2": 0.01}], "agreement": {"margin": 0.05, "all methods": {"on_each_member's_sign": {"agree": 4, "disagree": 0, "too_close_to_tell": 1}, "on_each_pair's_order": {"agree": 5, "disagree": 0, "too_close_to_tell": 5}}, "PBEsol against r²SCAN+rVV10": {"on_each_member's_sign": {"agree": 5, "disagree": 0}, "on_each_pair's_order": {"agree": 5, "disagree": 0, "too_close_to_tell": 5}, "mean_difference": -0.062, "mean_absolute_difference_as_percent_of_the_mean_size": 36.0, "mean_absolute_difference_in_changes_between_members_as_percent_of_their_mean_size": 49.6}}}, {"quantity": "heaped less flat, for the whole cluster (positive if flat is lower), in eV", "methods_and_checks": ["Slab DFT in our DFT code, on the lowest flat and heaped clusters that a search with learned potentials and DFT found. Each semilocal method relaxed those, and any hybrid's or VASP's values are single points. A positive binding is a gain. One that breaks or much stretches a bond of the slab counts as reacted, and is used only where no other was found, or where most clusters react. A cluster is heaped if an atom sits on top of others, or stands over 1.2 Å above one and clearly further from the slab, so an upright one counts. Any other is called flat, and can be tilted, puckered or even three-dimensional. Either may be a saddle. This method missed our own marks against measurements. In r²SCAN+rVV10, dimers' binding on metals had a median error of 47% (0.09 eV; always guessing the measured median gives 34%), too strong in 6 of 14, with the right sign in 10 of 11 changes over 0.1 eV. Lone atoms' binding, nearly all on metals, had a median error of 26% (0.53 eV; always guessing the measured median gives 15%), too strong in 21 of 26, with the right sign in 48 of 62 changes over 0.1 eV. Whether the flat cluster of six is the lower gave the observed wetting in 50 of 59 pairs, and wrongly said 'wets' in 9 and 'does not wet' in 0, while guessing that metals alone are wetted gets 50. No nitride, silica or passivated face was among these. The search can miss a form's lowest cluster, and the slab, its mesh or a sheet's cell can be too small. A search of twice the effort from another seed, on 25 random pairs whose surface mostly stays intact, ended over 0.1 eV lower for 8 of 129 structures and as much higher for 1 (by at most 1.2 eV, or 11% of that one's binding against free atoms). It found 6 forms that the first hadn't, and missed 3. With a denser mesh (and a metal one layer thicker) or a wider sheet, the binding per atom of 12 clusters of four against free atoms moved by at most 0.09 eV (2%). Heaped less flat moved by at most 0.11 eV (10% of its mean size), but for one case whose new search missed the lowest heap, by 2.0 eV."], "members": [{"member": "4 atoms", "note": "Its own record lists doubts.", "r²SCAN+rVV10": 0.3, "PBEsol": 0.24, "HSE06+D3(BJ)": 0.28}, {"member": "5 atoms", "note": "Its own record lists doubts.", "r²SCAN+rVV10": -0.04, "PBEsol": 0.09, "rev-vdW-DF2": 0.28}, {"member": "6 atoms", "note": "A reacted structure lies 0.6 eV lower in r²SCAN+rVV10. Its own record lists doubts.", "r²SCAN+rVV10": 0.51, "PBEsol": 0.47, "rev-vdW-DF2": 0.67, "HSE06+D3(BJ)": 0.68}], "agreement": {"margin": 0.05, "all methods": {"on_each_member's_sign": {"agree": 2, "disagree": 0, "too_close_to_tell": 1}, "on_each_pair's_order": {"agree": 3, "disagree": 0}}, "PBEsol against r²SCAN+rVV10": {"on_each_member's_sign": {"agree": 2, "disagree": 0, "too_close_to_tell": 1}, "on_each_pair's_order": {"agree": 3, "disagree": 0}, "mean_difference": 0.01, "mean_absolute_difference_as_percent_of_the_mean_size": 27.1, "mean_absolute_difference_in_changes_between_members_as_percent_of_their_mean_size": 34.5}, "HSE06+D3(BJ) against r²SCAN+rVV10": {"on_each_member's_sign": {"agree": 2, "disagree": 0}, "on_each_pair's_order": {"agree": 1, "disagree": 0}, "mean_difference": 0.075, "mean_absolute_difference_as_percent_of_the_mean_size": 23.5, "mean_absolute_difference_in_changes_between_members_as_percent_of_their_mean_size": 90.5}, "rev-vdW-DF2 against r²SCAN+rVV10": {"on_each_member's_sign": {"agree": 1, "disagree": 0, "too_close_to_tell": 1}, "on_each_pair's_order": {"agree": 1, "disagree": 0}, "mean_difference": 0.24, "mean_absolute_difference_as_percent_of_the_mean_size": 87.3, "mean_absolute_difference_in_changes_between_members_as_percent_of_their_mean_size": 29.1}}}]}